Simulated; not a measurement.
{"series": "The Σ27 (115)[1-10] symmetric tilt boundary in fluorite crystals", "what_changes": "the crystal", "about": "These values are gathered from the members' own records, and the series may have further members that aren't given here. A pair of members is compared in the methods that have both. The methods disagree on it if two put it in opposite orders, each by more than any stated margin, and it's otherwise too close to tell if one is within that margin. Signs are counted likewise. A percentage is null where the mean size is within the margin. Agreement between methods doesn't show that they're right.", "quantities": [{"quantity": "the boundary's energy, in J/m²", "methods_and_checks": ["DFT at 0 K in the DFT code, on the lowest form that a search with potentials found, but for any that was set aside. r²SCAN relaxed it, and PBEsol and RPBE are single points, scaled to their own bulk volumes. The boundary has the crystal's own composition. The parted faces keep the boundary's repeat, with no larger reconstruction, and may keep part of the boundary. A larger repeat or a further search may find a weaker cut. Our energies of conducting compounds' boundaries have no lab check, as we found no usable measurement."], "members": [{"member": "CoSi2", "note": "So one of another composition may be lower.", "r²SCAN": 1.017, "PBEsol": 0.977, "RPBE": 0.837}, {"member": "NiSi2", "r²SCAN": 0.723, "PBEsol": 0.686, "RPBE": 0.595}], "agreement": {"margin": 0.02, "all methods": {"on_each_member's_sign": {"agree": 2, "disagree": 0}, "on_each_pair's_order": {"agree": 1, "disagree": 0}}, "PBEsol against r²SCAN": {"on_each_member's_sign": {"agree": 2, "disagree": 0}, "on_each_pair's_order": {"agree": 1, "disagree": 0}, "mean_difference": -0.0385, "mean_absolute_difference_as_percent_of_the_mean_size": 4.4, "mean_absolute_difference_in_changes_between_members_as_percent_of_their_mean_size": 1.0}, "RPBE against r²SCAN": {"on_each_member's_sign": {"agree": 2, "disagree": 0}, "on_each_pair's_order": {"agree": 1, "disagree": 0}, "mean_difference": -0.154, "mean_absolute_difference_as_percent_of_the_mean_size": 17.7, "mean_absolute_difference_in_changes_between_members_as_percent_of_their_mean_size": 17.7}}}, {"quantity": "the work of separation, in J/m²", "methods_and_checks": ["DFT at 0 K in the DFT code, on the lowest form that a search with potentials found, but for any that was set aside. r²SCAN relaxed it, and PBEsol and RPBE are single points, scaled to their own bulk volumes. The boundary has the crystal's own composition. The parted faces keep the boundary's repeat, with no larger reconstruction, and may keep part of the boundary. A larger repeat or a further search may find a weaker cut. Our energies of conducting compounds' boundaries have no lab check, as we found no usable measurement."], "members": [{"member": "CoSi2", "note": "So one of another composition may be lower.", "r²SCAN": 3.81, "PBEsol": 4.02, "RPBE": 3.08}, {"member": "NiSi2", "r²SCAN": 2.5, "PBEsol": 2.77, "RPBE": 1.88}], "agreement": {"margin": 0.04, "all methods": {"on_each_member's_sign": {"agree": 2, "disagree": 0}, "on_each_pair's_order": {"agree": 1, "disagree": 0}}, "PBEsol against r²SCAN": {"on_each_member's_sign": {"agree": 2, "disagree": 0}, "on_each_pair's_order": {"agree": 1, "disagree": 0}, "mean_difference": 0.24, "mean_absolute_difference_as_percent_of_the_mean_size": 7.6, "mean_absolute_difference_in_changes_between_members_as_percent_of_their_mean_size": 4.6}, "RPBE against r²SCAN": {"on_each_member's_sign": {"agree": 2, "disagree": 0}, "on_each_pair's_order": {"agree": 1, "disagree": 0}, "mean_difference": -0.675, "mean_absolute_difference_as_percent_of_the_mean_size": 21.4, "mean_absolute_difference_in_changes_between_members_as_percent_of_their_mean_size": 8.4}}}, {"quantity": "the excess volume, in Å³/Å²", "methods_and_checks": ["DFT at 0 K in the DFT code, on the lowest form that a search with potentials found, but for any that was set aside. r²SCAN relaxed it, and PBEsol and RPBE are single points, scaled to their own bulk volumes. The boundary has the crystal's own composition. The parted faces keep the boundary's repeat, with no larger reconstruction, and may keep part of the boundary. A larger repeat or a further search may find a weaker cut. Our energies of conducting compounds' boundaries have no lab check, as we found no usable measurement."], "members": [{"member": "CoSi2", "note": "So one of another composition may be lower.", "r²SCAN": 0.32}, {"member": "NiSi2", "r²SCAN": 0.12}]}]}